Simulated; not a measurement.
{"property": "segregation of a dopant, solute or vacancy to a planar fault", "host": "Si", "host_structure": "diamond-cubic", "fault": "coherent twin boundary on (1 1 1)", "guest": "interstitial Pt, neutral", "series": ["Interstitials at the coherent twin boundary on (1 1 1) in diamond-cubic Si"], "definition": "A segregation energy is that of the cell with the guest at a site, less that with it at the reference, 9.4 Å from the fault's middle. A negative one means that the fault binds the guest. The record is for this charge alone, which needn't be the stable one.", "method": "r²SCAN in VASP 6.6.1, with plane waves and PAW, in a fixed periodic cell of 288 sites, in which the faults lie 19 Å apart and the guest 13.3 Å from its images. The learned potential PET-MAD, which knows no charge, relaxed 18 starts, in the empty spheres and bonds near the fault and far from it. r²SCAN relaxed every atom from 11 starts, among them the potential's lowest forms, shaken and without symmetry. It took the PAW files Si and Pt, and our own optimiser moved the atoms. Any Bader charges are critic2's, on VASP's grid, and any moments are within the PAW spheres. The plane waves had a cutoff of 350 eV, with Gaussian smearing of 0.01 eV, and energies are taken to zero width. The k-mesh was 2×2×1, shifted off Γ. Each final structure was run with and without spin, unless it had closed shells and a gap of over 0.4 eV, and the lower state kept. HSE06 and PBEsol repeated the main sites as single points on r²SCAN's structures, at 350 and 350 eV. The structures were scaled by 0.999 for PBEsol, which brings the pure host to that functional's own volume. HSE06 began from r²SCAN's spin, at the one k-point (¼, ¼, ¼) and with a coarser grid for the orbitals, and its energies add r²SCAN's change from those to its own mesh and grid. There is no spin–orbit coupling, and no vibration or temperature. Neighbours are listed out to 2.87 Å, or to 1.22 times the nearest one's distance if that is more. The clean fault's and the perfect crystal's values are from smaller cells, with their own meshes and cutoffs.", "known_errors": "No segregation energy has been checked against a measurement. Wider or longer cells moved ten guests' energies by 0.003 eV (3%) on average, and at most by 0.019. A search with about three times the starts, and harder shakes, changed one of 32 cases drawn at random by over 0.01 eV: an interstitial H, by 0.08. None of those guests had a lone pair. Any checks and tests that are quoted were made in another program, our DFT code, on like cells. On 33 cases in semiconductors, the two programs' segregation energies differed on average by 0.005 eV (2%) in r²SCAN and 0.004 (2%) in HSE06, and at most by 0.04 of 1.5 eV.", "segregation_energy_on_the_lowest_site_found_in_the_fault's_own_layers_eV": {"r2SCAN": -0.22, "HSE06": -0.192, "PBEsol": -0.195}, "agreement": "The methods agree on the sign. They span 0.028, or 14% of their mean size.", "sites": [{"height_ang": 0.0, "segregation_energy_eV": {"r2SCAN": -0.205}, "r2SCAN": {"neighbours_ang": "2 Si at 2.342, 4 Si at 2.410", "bader_charge_e": -1.6, "gap_on_a_mesh_that_misses_the_band_edges_eV": 0.89}}, {"height_ang": -1.4, "segregation_energy_eV": {"r2SCAN": -0.22, "HSE06": -0.192, "PBEsol": -0.195}, "r2SCAN": {"neighbours_ang": "3 Si at 2.386, 3 Si at 2.418", "bader_charge_e": -1.4, "gap_on_a_mesh_that_misses_the_band_edges_eV": 0.83}}, {"height_ang": -4.51, "segregation_energy_eV": {"r2SCAN": -0.003}, "r2SCAN": {"neighbours_ang": "3 Si at 2.387, 3 Si at 2.422", "bader_charge_e": -1.3, "gap_on_a_mesh_that_misses_the_band_edges_eV": 0.85}}, {"height_ang": -7.86, "segregation_energy_eV": {"r2SCAN": 0.008}, "r2SCAN": {"neighbours_ang": "6 Si at 2.400", "bader_charge_e": -1.4, "gap_on_a_mesh_that_misses_the_band_edges_eV": 0.86}}, {"height_ang": 8.93, "segregation_energy_eV": {"r2SCAN": 0.273}, "r2SCAN": {"neighbours_ang": "1 Si at 2.373, 1 Si at 2.484, 1 Si at 2.511, 1 Si at 2.526, 1 Si at 2.582, 1 Si at 2.622, 1 Si at 2.634, 1 Si at 2.854, 1 Si at 2.882", "bader_charge_e": -0.9, "gap_on_a_mesh_that_misses_the_band_edges_eV": 0.92}}, {"height_ang": 9.42, "role": "the reference", "stands_at_eV": 0.0, "r2SCAN": {"neighbours_ang": "3 Si at 2.399, 3 Si at 2.406", "bader_charge_e": -1.4, "gap_on_a_mesh_that_misses_the_band_edges_eV": 0.87}}], "relaxation_volume_at_the_reference_from_the_cell's_pressure_r2SCAN_ang3": 13.9, "clean_fault_r2SCAN": {"energy_mJ_per_m2": 19.0, "expansion_along_the_normal_ang": 0.017, "volume_for_each_site_ang3": 20.14}, "perfect_crystal_r2SCAN": {"space_group": "Fd-3m (227)", "unstrained_cell_to_which_the_indices_refer": {"a_ang": 5.44, "b_ang": 5.44, "c_ang": 5.44, "alpha": 90.0, "beta": 90.0, "gamma": 90.0}, "bulk_modulus_at_fixed_shape_and_sites_GPa": 98, "unstrained_gap_on_its_own_denser_mesh_eV": 0.78}, "structures_r2SCAN": {"about": "The atoms are those nearest the guest, in Å from it, with z along the fault's normal.", "cell_ang": [[11.54, -6.663, 0.0], [0.0, 13.325, 0.0], [0.0, 0.0, 37.723]], "at_a_height_of_-1.4_ang": ["Pt 0.000 0.000 0.000", "Si -2.055 -1.187 0.253", "Si 2.054 -1.188 0.252", "Si -0.003 2.374 0.251", "Si 2.025 1.170 -0.610", "Si 0.000 -2.340 -0.609", "Si -2.026 1.172 -0.609", "Si -0.002 2.257 2.610", "Si 1.954 -1.130 2.610", "Si -1.958 -1.131 2.611", "Si -0.001 0.001 -3.688", "Si -0.001 -2.246 -2.953", "Si 1.945 1.124 -2.953", "Si -1.947 1.124 -2.953", "Si 1.917 1.107 3.370", "Si -1.920 1.106 3.370", "Si -0.002 -2.217 3.370"], "at_the_reference": ["Pt 0.000 0.000 0.000", "Si -0.990 -1.796 -1.244", "Si 1.060 1.754 -1.244", "Si -0.994 0.575 2.107", "Si -0.981 -1.792 1.270", "Si 1.061 1.746 1.270", "Si 1.065 -0.616 -2.069", "Si -2.806 1.620 -1.150", "Si 2.882 -1.664 1.181", "Si -2.873 -0.599 -1.976", "Si -0.918 2.788 -1.976", "Si -2.877 1.662 1.221", "Si 2.945 0.555 2.004", "Si 0.992 -2.827 2.004", "Si 2.949 -1.703 -1.188"]}, "run_times": ["r²SCAN relaxation of the perfect crystal, in VASP (2 atoms): 40 s on 16 vCPUs (AMD EPYC).", "r²SCAN relaxation of a fault, with single points of it and of the perfect crystal, in VASP (24 atoms): 175 s on 32 vCPUs (Intel Xeon).", "a search of a guest's sites and forms on the learned potential PET-MAD (288 atoms): 310 s on 16 vCPUs (AMD EPYC).", "r²SCAN runs of the wide cell without a guest, in VASP, 2 runs (288 atoms): 936 to 2,987 s each on 32 vCPUs (AMD EPYC).", "r²SCAN relaxation and single point of a guest at one site, in VASP, 11 runs (289 atoms): 3,261 to 11,578 s each on 32 vCPUs (AMD EPYC, Intel Xeon).", "HSE06 single points on r²SCAN's structures, in VASP, 2 runs (289 atoms): 3,456 to 3,566 s each on 32 vCPUs (AMD EPYC, Intel Xeon).", "PBEsol search for the perfect crystal's volume, in VASP (2 atoms): 10 s on 16 vCPUs (Intel Xeon).", "PBEsol single points on r²SCAN's structures, in VASP, 2 runs (289 atoms): 568 to 595 s each on 32 vCPUs (AMD EPYC)."]}